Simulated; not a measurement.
{"material": "Fd-3m YPt₂(100) on I-4 ZnGa₂Te₄(100)", "family": "metals on semiconductors and insulators", "design": {"substrate": "ZnGa2Te4", "film": "YPt2", "fit": 1}, "method": "One abrupt interface between two stoichiometric slabs in vacuum, at 0 K, with the film strained to the substrate. Indices are on the axes of each space group's standard setting. Each crystal was relaxed beforehand in r²SCAN+rVV10 in VASP. The learned potential PET-MAD ranked its faces and endings, and with D3 chose the arrangement, and but for magnetic metals and some other magnets set the film's thinning and inner displacements and each slab's far face, which DFT holds as they are. r²SCAN+rVV10 in our DFT code (PAW, 480 eV, dipole correction) relaxed up to 6 Å on each side of the interface, and the same atoms of each slab alone, for up to three pairs of endings. The values are those of the pair with the highest work of separation less the cost of its two cuts, which is the potential's less what the bare slabs gain in DFT. Band edges are those of the unstrained bulk crystals in HSE06, plus any spin–orbit shift from r²SCAN in VASP, lined up by the atoms' potentials in each slab's middle, and followed to the interface along any field there.", "check_against_measurements": {"summary": "The barriers were compared with published measurements on 249 pairs, whatever face was measured and with a pair's two barriers related by its measured gap, and were 0.45 eV off for electrons and 0.53 for holes (root mean square), with the largest misses on wide gaps. Their differences between two substrates under one metal beat predicting none, though for electrons only narrowly without the gaps of over 5 eV, but those between two metals on one substrate didn't: they were 0.44 eV off against 0.38, though 70% of those measured at 0.2 eV or more had the right sign. The works were compared with those of 62 pairs, mostly from liquid drops on ceramics or glass and then raised by 28% (the median by which the solid metals' calculated surface energies exceed their liquids' measured surface tensions), and were 0.76 J/m² too high on average, most of all on nitrides, SiC and diamond, and their differences were worse than predicting none (1.04 against 0.54 J/m²). The dipole is unchecked. Where two metals' barriers were calculated to differ by 0.65 eV or more, the measured difference was typically a third of that, so a ranking of metals is the calculation's, and may not hold in real contacts. The 25 electron barriers that were calculated at 0.6 eV or less, with 1.5 eV or more for holes, were 0.5 eV too low on average. About a fifth of the library was added after this comparison: most of its magnets, ordered alloys and semimetals, every crystal of over 24 atoms, and those with Pr, Nd or a noble gas. Eleven electron barriers with those metals, seven of them Cr's, were then 0.77 eV off, or 0.43 without Cr on BN, which was 2.2 eV too low. Three more were stopped unfinished.", "properties": {"electron barrier": {"bar": "missed, with an error in a change of substrate of 0.63 eV, against a bar of 0.40 and 1.31 for predicting no change", "least_change_taken_as_resolved": "0.65 eV"}, "hole barrier": {"bar": "missed, with an error in a change of substrate of 0.80 eV, against a bar of 0.40 and 1.71 for predicting no change", "least_change_taken_as_resolved": "0.8 eV"}}, "failed": {"a barrier's change between two metals on one substrate": "an error of 0.44 eV, against a bar of 0.40 and 0.38 for predicting no change", "work of separation": "an error in a change of 1.04 J/m², against a bar of 0.45 and 0.54 for predicting no change"}}, "known_limit": "Against measurements of liquid metals on crystals with a gap, this method's works of separation did worse than predicting no change. They are those of ideal, clean faces, and can be many times the measured ones, above all on diamond, SiC and nitrides. Our DFT code often warns that a k-mesh, which is shifted off Γ, lacks the crystal's symmetry. For 107 bulk crystals with that warning, the HSE06 gaps were within 0.1 eV of VASP's. Its effect on the slabs is untested.", "warnings": ["Nothing tests how far the two crystals would react in time, or whether this interface could be grown. Other faces, endings or oxygen contents can give very different values."], "caution": "Some of these results are doubtful; see the notes after them.", "substrate": {"formula": "ZnGa2Te4", "space_group": "I-4", "lattice_lengths_A": [5.977, 5.977, 11.822], "face": "(100)", "cells_in_the_ending": 1, "outer_planes_before_relaxing": "Te₂, ZnGa₂ at 1.6 Å, Te₄ at 3.1 Å (the cut goes through a plane of Te₄, and leaves it partly filled, with Te₂)", "on_the_relaxed_bare_face": "each element's outermost atom lies at a depth of 0.0 Å for Te, 1.5 Å for Ga and 2.0 Å for Zn", "hse06_gap_eV": 1.54, "r2scan_rvv10_gap_without_spin_orbit_coupling_eV": 1.39, "spin_orbit_coupling_included": true, "bare_ionisation_energy_eV": 5.7, "bare_electron_affinity_eV": 4.16}, "film": {"formula": "YPt2", "space_group": "Fd-3m", "lattice_lengths_A": [7.633, 7.633, 7.633], "face": "(100)", "cells_in_the_ending": 1, "outer_planes_before_relaxing": "Pt, Y at 1.0 Å, Pt₂ at 1.9 Å, Y at 2.9 Å (the cut goes through a plane of Pt₂, and leaves it partly filled, with Pt)", "on_the_relaxed_bare_face": "each element's outermost atom lies at a depth of 0.0 Å for Pt and 0.5 Å for Y", "note": "The lattice lengths are the unstrained crystal's, and the bare levels the strained film's.", "bare_work_function_eV": 3.94}, "fit": "5 cells of YPt₂(100) on 2 of ZnGa₂Te₄(100), with [031] along [001], in 141.3 Å² and 217 atoms; the film is strained by −0.9% and −2.0% in the plane and +1.8% along its normal", "values": {"electron_barrier_eV": 0.86, "hole_barrier_eV": 0.68, "work_of_separation_J_per_m2": 1.86, "shortest_distance_across_A": 2.46, "interface_dipole_eV": -1.08}, "standard_errors": {"work_of_separation_J_per_m2": 0.03, "electron_barrier_eV": 0.01, "hole_barrier_eV": 0.01, "interface_dipole_eV": 0.27, "shortest_distance_across_A": 0.01}, "definitions": {"electron_barrier_eV": "The substrate's conduction edge less the Fermi level.", "hole_barrier_eV": "The Fermi level less the substrate's valence edge.", "work_of_separation_J_per_m2": "The energy to part the interface into two relaxed slabs, with the film still strained.", "shortest_distance_across_A": "The shortest distance between an atom of the substrate and one of the film.", "interface_dipole_eV": "How far joining raises the film's levels against the substrate's, from where a common vacuum level puts them.", "standard_errors": "Rough allowances for tied endings, a field in a slab, charge in r²SCAN's bands or a semimetal's gap on the k-mesh. They aren't statistical, and leave out the method's own error."}, "search": ["the learned potential PET-MAD, with D3's dispersion, relaxed 64 placings of 3 pairs of endings, and has a work of separation of 1.89 J/m² for this one", "ZnGa₂Te₄ ends, before relaxing and in one cell of its face, in Te₂, ZnGa₂ at 1.6 Å, Te₄ at 3.1 Å (the cut goes through a plane of Te₄, and leaves it partly filled, with Te₂)", "YPt₂ ends, before relaxing and in one cell of its face, in Pt, Y at 1.0 Å, Pt₂ at 1.9 Å, Y at 2.9 Å (the cut goes through a plane of Pt₂, and leaves it partly filled, with Pt)"], "other_endings": ["in the same DFT with YPt₂ ending in Y, Pt₂ at 1.0 Å, Y at 1.9 Å, Pt₂ at 2.9 Å, which ranks 0.02 J/m² behind: electron barrier 0.84 eV, hole barrier 0.70 eV, dipole −1.62 eV and work of separation 1.80 J/m², with a bare work function of 3.38 eV for YPt₂ and Pt–Ga nearest across (its joined cell's furthest atom, of Ga, moved 2.65 Å; less sure, for a rearranged joined cell, a rearranged bare slab and the start of a reaction or of mixing)", "in the same DFT with YPt₂ ending in Pt₂, Y at 1.0 Å, Pt₂ at 1.9 Å, Y at 2.9 Å, which ranks 0.37 J/m² behind: electron barrier 0.99 eV, hole barrier 0.55 eV, dipole −0.70 eV and work of separation 1.53 J/m², with a bare work function of 4.45 eV for YPt₂ and Pt–Ga nearest across (its joined cell's furthest atom, of Te, moved 3.78 Å; less sure, for a rearranged joined cell and the start of a reaction or of mixing)", "another pair of endings ties with the first, in this ranking or in the potential's alone, so its values could have come first"], "bonding": "shortest distance across 2.46 Å (Pt–Ga, the film's atom first); contacts within 1.17 times their covalent radii and 0.7 Å of both atoms' shortest: Pt–Ga 5.0 per nm² at 2.46–2.88 Å, Pt–Zn 3.5 per nm² at 2.47–2.84 Å, Pt–Te 9.9 per nm² at 2.63–3.18 Å, Y–Te 7.8 per nm² at 3.01–3.31 Å, Y–Ga 2.1 per nm² at 3.15–3.20 Å", "structure": {"cell_A": [[0.0, 11.822, 0.0], [-11.955, 0.0, 0.0], [0.0, 0.0, 50.4]], "symbols": "Te Te Zn Ga Ga Te Te Te Te Zn Ga Ga Te Te Te Te Zn Ga Ga Te Te Te Te Zn Ga Ga Te Te Te Te Zn Ga Ga Te Te Te Te Zn Ga Ga Te Te Te Te Zn Ga Ga Te Te Te Te Zn Ga Ga Te Te Te Te Zn Ga Ga Te Te Te Te Zn Ga Ga Te Te Te Te Zn Ga Ga Te Te Te Te Zn Ga Ga Te Te Te Te Zn Ga Ga Te Te Te Te Zn Ga Ga Te Te Te Te Zn Ga Ga Te Te Te Te Zn Ga Ga Te Te Pt Y Pt Pt Y Pt Pt Y Pt Pt Y Pt Pt Y Pt Pt Y Pt Pt Y Pt Pt Y Pt Pt Y Pt Pt Y Pt Pt Y Pt Pt Y Pt Pt Y Pt Pt Y Pt Pt Y Pt Pt Y Pt Pt Y Pt Pt Y Pt Pt Y Pt Pt Y Pt Pt Y Pt Pt Y Pt Pt Y Pt Pt Y Pt Pt Y Pt Pt Y Pt Pt Y Pt Pt Y Pt Pt Y Pt Pt Y Pt Pt Y Pt Pt Y Pt Pt Y Pt Pt Y Pt Pt Y Pt", "substrate_atoms": 112, "positions_from_the_learned_potential_A": [[-1.44, 7.31, 6.6], [-4.54, 10.42, 6.69], [-2.61, 6.39, 8.63], [-3.36, 11.37, 8.69], [-0.04, 8.8, 8.11], [-4.56, 1.61, 9.7], [-1.4, 4.33, 9.72], [-1.49, 10.18, 9.96], [-4.48, 7.57, 9.96], [-11.95, 0.04, 11.34], [-11.95, 5.9, 11.33], [-2.97, 2.97, 11.34], [-1.58, 7.49, 12.73], [-4.38, 10.25, 12.74], [-4.58, 4.33, 12.92], [-1.41, 1.58, 12.93], [-2.99, 5.91, 14.32], [-2.99, 11.82, 14.32], [-0.0, 8.87, 14.32], [-4.57, 1.58, 15.72], [-1.39, 4.33, 15.73], [-1.6, 10.25, 15.9], [-4.4, 7.49, 15.92], [-0.0, 11.82, 17.31], [-0.0, 5.91, 17.31], [-2.99, 2.96, 17.31], [-1.58, 7.49, 18.71], [-4.38, 10.25, 18.72], [-4.58, 4.33, 18.89], [-1.41, 1.58, 18.91], [-2.99, 5.91, 20.3], [-2.99, 11.82, 20.3], [-0.0, 8.87, 20.3], [-4.57, 1.58, 21.69], [-1.39, 4.33, 21.71], [-1.6, 10.25, 21.88], [-4.4, 7.49, 21.9], [-0.0, 11.82, 23.29], [-0.0, 5.91, 23.29], [-2.99, 2.96, 23.29], [-1.58, 7.49, 24.68], [-4.38, 10.25, 24.7], [-4.58, 4.33, 24.87], [-1.41, 1.58, 24.89], [-2.8, 5.8, 26.26], [-2.93, 11.77, 26.25], [-0.01, 8.89, 26.28], [-4.64, 1.62, 27.23], [-1.37, 4.52, 28.14], [-1.39, 10.41, 27.92], [-4.29, 7.34, 27.8], [-5.64, 11.63, 28.77], [-5.7, 5.26, 28.91], [-3.75, 3.63, 28.85], [-5.58, 8.65, 30.65], [-2.69, 1.0, 30.26], [-7.42, 7.31, 6.6], [-10.52, 10.42, 6.69], [-8.59, 6.39, 8.63], [-9.34, 11.37, 8.69], [-6.01, 8.8, 8.11], [-10.54, 1.61, 9.7], [-7.38, 4.33, 9.72], [-7.47, 10.18, 9.96], [-10.46, 7.57, 9.96], [-5.97, 0.04, 11.34], [-5.97, 5.9, 11.33], [-8.95, 2.97, 11.34], [-7.56, 7.49, 12.73], [-10.36, 10.25, 12.74], [-10.56, 4.33, 12.92], [-7.39, 1.58, 12.93], [-8.97, 5.91, 14.32], [-8.97, 11.82, 14.32], [-5.98, 8.87, 14.32], [-10.55, 1.58, 15.72], [-7.37, 4.33, 15.73], [-7.57, 10.25, 15.9], [-10.37, 7.49, 15.92], [-5.98, 11.82, 17.31], [-5.98, 5.91, 17.31], [-8.97, 2.96, 17.31], [-7.56, 7.49, 18.71], [-10.36, 10.25, 18.72], [-10.56, 4.33, 18.89], [-7.39, 1.58, 18.91], [-8.97, 5.91, 20.3], [-8.97, 11.82, 20.3], [-5.98, 8.87, 20.3], [-10.55, 1.58, 21.69], [-7.37, 4.33, 21.71], [-7.57, 10.25, 21.88], [-10.37, 7.49, 21.9], [-5.98, 11.82, 23.29], [-5.98, 5.91, 23.29], [-8.97, 2.96, 23.29], [-7.56, 7.49, 24.68], [-10.36, 10.25, 24.7], [-10.56, 4.33, 24.87], [-7.39, 1.58, 24.89], [-9.12, 6.07, 26.23], [-9.07, 0.05, 26.33], [-5.9, 8.76, 26.26], [-10.55, 1.32, 28.26], [-7.47, 4.35, 27.21], [-7.61, 10.16, 27.87], [-10.73, 7.29, 27.94], [-10.56, 10.78, 30.72], [-1.12, 5.99, 30.62], [-8.92, 3.25, 29.07], [-9.78, 5.08, 30.81], [-6.79, 1.97, 30.11], [-10.55, 0.69, 43.8], [-10.95, 9.75, 43.29], [-9.29, 7.41, 42.35], [-8.09, 9.87, 42.37], [-9.76, 0.3, 41.26], [-9.84, 9.21, 40.43], [-0.28, 10.42, 40.43], [-7.41, 10.97, 39.42], [-10.43, 10.99, 38.5], [-11.62, 8.62, 38.5], [-8.63, 8.62, 37.52], [-11.03, 0.94, 36.56], [-8.63, 11.58, 36.56], [-11.06, 9.77, 35.58], [-9.2, 7.57, 34.68], [-8.02, 9.95, 34.55], [-9.8, 0.33, 33.74], [-9.69, 9.25, 32.49], [-0.2, 10.27, 32.64], [-7.37, 11.09, 31.7], [-11.75, 8.17, 30.71], [-3.38, 3.05, 43.8], [-3.78, 0.29, 43.29], [-2.12, 9.78, 42.35], [-0.91, 0.41, 42.37], [-2.59, 2.67, 41.26], [-2.67, 11.58, 40.43], [-5.07, 0.96, 40.43], [-0.23, 1.51, 39.42], [-3.26, 1.53, 38.5], [-4.45, 10.99, 38.5], [-1.46, 10.99, 37.52], [-3.85, 3.31, 36.56], [-1.46, 2.12, 36.56], [-3.83, 0.37, 35.62], [-2.01, 9.9, 34.7], [-0.73, 0.38, 34.52], [-2.6, 2.76, 33.72], [-2.54, 11.57, 32.65], [-4.91, 0.9, 32.97], [-0.16, 1.57, 31.75], [-4.58, 11.04, 30.92], [-0.99, 7.78, 43.8], [-1.39, 5.02, 43.29], [-11.68, 2.69, 42.35], [-10.48, 5.14, 42.37], [-0.2, 7.4, 41.26], [-0.28, 4.48, 40.43], [-2.68, 5.69, 40.43], [-9.8, 6.24, 39.42], [-0.87, 6.26, 38.5], [-2.06, 3.9, 38.5], [-11.02, 3.89, 37.52], [-1.46, 8.03, 36.56], [-11.03, 6.85, 36.56], [-1.42, 5.16, 35.56], [-11.64, 2.79, 34.7], [-10.48, 5.14, 34.62], [-0.15, 7.38, 33.35], [-0.22, 4.45, 32.55], [-2.6, 5.67, 32.7], [-8.69, 7.99, 30.09], [-2.35, 3.55, 30.96], [-5.77, 10.14, 43.8], [-6.17, 7.39, 43.29], [-4.51, 5.05, 42.35], [-3.31, 7.5, 42.37], [-4.98, 9.76, 41.26], [-5.06, 6.85, 40.43], [-7.46, 8.05, 40.43], [-2.62, 8.61, 39.42], [-5.65, 8.63, 38.5], [-6.84, 6.26, 38.5], [-3.85, 6.26, 37.52], [-6.24, 10.4, 36.56], [-3.85, 9.22, 36.56], [-6.25, 7.4, 35.56], [-4.35, 5.16, 34.73], [-3.12, 7.48, 34.6], [-4.81, 9.72, 33.64], [-5.01, 6.86, 32.83], [-7.31, 8.14, 32.77], [-2.35, 9.21, 30.71], [-6.77, 6.06, 30.95], [-8.16, 5.42, 43.8], [-8.56, 2.66, 43.29], [-6.9, 0.32, 42.35], [-5.7, 2.77, 42.37], [-7.37, 5.03, 41.26], [-7.45, 2.12, 40.43], [-9.85, 3.33, 40.43], [-5.02, 3.88, 39.42], [-8.04, 3.9, 38.5], [-9.23, 1.53, 38.5], [-6.24, 1.53, 37.52], [-8.63, 5.67, 36.56], [-6.24, 4.49, 36.56], [-8.57, 2.79, 35.55], [-6.81, 0.49, 34.79], [-5.67, 2.88, 34.56], [-7.87, 5.28, 33.38], [-7.43, 2.03, 32.69], [-9.81, 3.19, 32.8], [-5.07, 3.93, 31.77], [-9.45, 1.19, 30.82]], "relaxed_positions_A": [[-1.44, 7.31, 6.6], [-4.54, 10.42, 6.69], [-2.61, 6.39, 8.63], [-3.36, 11.37, 8.69], [-0.04, 8.8, 8.11], [-4.56, 1.61, 9.7], [-1.4, 4.33, 9.72], [-1.49, 10.18, 9.96], [-4.48, 7.57, 9.96], [-11.95, 0.04, 11.34], [-11.95, 5.9, 11.33], [-2.97, 2.97, 11.34], [-1.58, 7.49, 12.73], [-4.38, 10.25, 12.74], [-4.58, 4.33, 12.92], [-1.41, 1.58, 12.93], [-2.99, 5.91, 14.32], [-2.99, 11.82, 14.32], [0.0, 8.87, 14.32], [-4.57, 1.58, 15.72], [-1.39, 4.33, 15.73], [-1.6, 10.25, 15.9], [-4.4, 7.49, 15.92], [0.0, 11.82, 17.31], [0.0, 5.91, 17.31], [-2.99, 2.96, 17.31], [-1.58, 7.49, 18.71], [-4.38, 10.25, 18.72], [-4.58, 4.33, 18.89], [-1.41, 1.58, 18.91], [-2.99, 5.91, 20.3], [-2.99, 11.82, 20.3], [0.0, 8.87, 20.3], [-4.57, 1.58, 21.69], [-1.39, 4.33, 21.71], [-1.6, 10.25, 21.88], [-4.4, 7.49, 21.9], [0.0, 11.82, 23.29], [0.0, 5.91, 23.29], [-2.99, 2.96, 23.29], [-1.58, 7.49, 24.68], [-4.38, 10.25, 24.7], [-4.58, 4.33, 24.87], [-1.41, 1.58, 24.89], [-2.8, 5.8, 26.27], [-2.92, 11.77, 26.27], [-0.01, 8.89, 26.29], [-4.63, 1.61, 27.24], [-1.36, 4.53, 28.15], [-1.37, 10.42, 27.93], [-4.28, 7.35, 27.8], [-5.67, 11.64, 28.83], [-5.72, 5.32, 28.98], [-3.78, 3.66, 28.87], [-5.64, 8.56, 30.7], [-2.73, 0.98, 30.31], [-7.42, 7.31, 6.6], [-10.52, 10.42, 6.69], [-8.59, 6.39, 8.63], [-9.34, 11.37, 8.69], [-6.01, 8.8, 8.11], [-10.54, 1.61, 9.7], [-7.38, 4.33, 9.72], [-7.47, 10.18, 9.96], [-10.46, 7.57, 9.96], [-5.97, 0.04, 11.34], [-5.97, 5.9, 11.33], [-8.95, 2.97, 11.34], [-7.56, 7.49, 12.73], [-10.36, 10.25, 12.74], [-10.56, 4.33, 12.92], [-7.39, 1.58, 12.93], [-8.97, 5.91, 14.32], [-8.97, 11.82, 14.32], [-5.98, 8.87, 14.32], [-10.55, 1.58, 15.72], [-7.37, 4.33, 15.73], [-7.57, 10.25, 15.9], [-10.37, 7.49, 15.92], [-5.98, 11.82, 17.31], [-5.98, 5.91, 17.31], [-8.97, 2.96, 17.31], [-7.56, 7.49, 18.71], [-10.36, 10.25, 18.72], [-10.56, 4.33, 18.89], [-7.39, 1.58, 18.91], [-8.97, 5.91, 20.3], [-8.97, 11.82, 20.3], [-5.98, 8.87, 20.3], [-10.55, 1.58, 21.69], [-7.37, 4.33, 21.71], [-7.57, 10.25, 21.88], [-10.37, 7.49, 21.9], [-5.98, 11.82, 23.29], [-5.98, 5.91, 23.29], [-8.97, 2.96, 23.29], [-7.56, 7.49, 24.68], [-10.36, 10.25, 24.7], [-10.56, 4.33, 24.87], [-7.39, 1.58, 24.89], [-9.1, 6.07, 26.26], [-9.08, 0.06, 26.35], [-5.9, 8.76, 26.28], [-10.57, 1.35, 28.26], [-7.38, 4.38, 27.15], [-7.63, 10.16, 27.86], [-10.75, 7.29, 27.95], [-10.57, 10.75, 30.75], [-1.13, 5.96, 30.65], [-8.89, 3.25, 28.92], [-9.49, 5.06, 30.75], [-6.82, 2.0, 30.09], [-10.57, 0.69, 43.81], [-10.97, 9.75, 43.3], [-9.31, 7.41, 42.36], [-8.1, 9.86, 42.38], [-9.78, 0.3, 41.28], [-9.86, 9.21, 40.44], [-0.3, 10.42, 40.44], [-7.42, 10.97, 39.43], [-10.45, 10.99, 38.51], [-11.64, 8.62, 38.51], [-8.65, 8.62, 37.53], [-11.04, 0.94, 36.57], [-8.65, 11.58, 36.57], [-11.08, 9.74, 35.6], [-9.24, 7.57, 34.69], [-8.01, 9.94, 34.55], [-9.82, 0.34, 33.74], [-9.75, 9.26, 32.57], [-0.25, 10.27, 32.64], [-7.37, 11.09, 31.73], [-11.75, 8.16, 30.7], [-3.4, 3.05, 43.81], [-3.8, 0.29, 43.3], [-2.13, 9.78, 42.36], [-0.93, 0.41, 42.38], [-2.61, 2.67, 41.28], [-2.69, 11.58, 40.44], [-5.08, 0.96, 40.44], [-0.25, 1.51, 39.43], [-3.27, 1.53, 38.51], [-4.47, 10.99, 38.51], [-1.48, 10.99, 37.53], [-3.87, 3.3, 36.57], [-1.48, 2.12, 36.57], [-3.86, 0.36, 35.63], [-2.02, 9.91, 34.74], [-0.76, 0.38, 34.52], [-2.66, 2.74, 33.74], [-2.6, 11.56, 32.71], [-4.95, 0.93, 32.95], [-0.17, 1.58, 31.78], [-4.59, 10.96, 30.95], [-1.01, 7.78, 43.81], [-1.4, 5.02, 43.3], [-11.7, 2.68, 42.36], [-10.5, 5.14, 42.38], [-0.22, 7.4, 41.28], [-0.29, 4.48, 40.44], [-2.69, 5.69, 40.44], [-9.81, 6.24, 39.43], [-0.88, 6.26, 38.51], [-2.08, 3.89, 38.51], [-11.04, 3.89, 37.53], [-1.48, 8.03, 36.57], [-11.04, 6.85, 36.57], [-1.45, 5.16, 35.56], [-11.59, 2.76, 34.72], [-10.51, 5.14, 34.62], [-0.17, 7.37, 33.35], [-0.34, 4.41, 32.69], [-2.67, 5.7, 32.64], [-8.77, 8.08, 30.14], [-2.37, 3.54, 30.99], [-5.79, 10.14, 43.81], [-6.19, 7.39, 43.3], [-4.52, 5.05, 42.36], [-3.32, 7.5, 42.38], [-5.0, 9.76, 41.28], [-5.08, 6.85, 40.44], [-7.47, 8.05, 40.44], [-2.64, 8.61, 39.43], [-5.66, 8.62, 38.51], [-6.86, 6.26, 38.51], [-3.87, 6.26, 37.53], [-6.26, 10.4, 36.57], [-3.87, 9.21, 36.57], [-6.25, 7.42, 35.57], [-4.39, 5.18, 34.71], [-3.13, 7.48, 34.57], [-4.83, 9.71, 33.68], [-5.03, 6.87, 32.78], [-7.38, 8.1, 32.79], [-2.34, 9.2, 30.72], [-6.95, 6.0, 31.0], [-8.18, 5.41, 43.81], [-8.58, 2.66, 43.3], [-6.92, 0.32, 42.36], [-5.71, 2.77, 42.38], [-7.39, 5.03, 41.28], [-7.47, 2.12, 40.44], [-9.86, 3.32, 40.44], [-5.03, 3.88, 39.43], [-8.05, 3.89, 38.51], [-9.25, 1.53, 38.51], [-6.26, 1.53, 37.53], [-8.65, 5.67, 36.57], [-6.26, 4.49, 36.57], [-8.63, 2.75, 35.6], [-6.82, 0.51, 34.8], [-5.72, 2.9, 34.54], [-7.77, 5.18, 33.58], [-7.47, 2.02, 32.67], [-9.86, 3.26, 32.77], [-5.1, 3.97, 31.76], [-9.49, 1.19, 30.84]], "largest_force_eV_per_A": 0.021}, "notes_on_the_results": {"warnings": ["ZnGa₂Te₄'s bare levels, and so the dipole, are those of its partly filled plane, and may be far from a real surface's. So may the line-up, where the crystals hardly bond.", "The joined cell has rearranged, moving an atom of Te in ZnGa₂Te₄ by 4.4 Å and an atom of Y in YPt₂ by 2.6 Å, and another search could end elsewhere.", "The crystals have begun to react or mix, and the values include that. These atoms have lost at least half of their shortest bonds to their own crystal, and are bonded to the other: 2 Te of ZnGa₂Te₄ (from Ga to Pt), 1 Te of ZnGa₂Te₄ (from Zn to Pt), 1 Zn of ZnGa₂Te₄ (from Te to Pt), 1 Ga of ZnGa₂Te₄ (from Te to Pt) and 1 Y of YPt₂ (from Pt to Te)."]}, "run_times": ["structure search with the learned potential PET-MAD and D3 (217 atoms): 1,096 s on 16 vCPUs (AMD EPYC).", "r²SCAN+rVV10 potentials and edges of a bulk crystal in our DFT code (7 atoms): 7 s on 16 vCPUs (AMD EPYC).", "HSE06 band edges of a bulk crystal in our DFT code (7 atoms): 13 s on 16 vCPUs (AMD EPYC).", "r²SCAN+rVV10 relaxation of a slab in our DFT code, 7 runs (105 to 217 atoms): 202 to 2,122 s each on 16 vCPUs (AMD EPYC, Intel Xeon).", "r²SCAN+rVV10 single point of a slab in our DFT code, 7 runs (105 to 217 atoms): 84 to 577 s each on 16 vCPUs (AMD EPYC, Intel Xeon)."]}